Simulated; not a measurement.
{"series": "On NiCl₂(10-14), one Ni atom takes one N₂H₄ after another", "what_changes": "their number", "about": "These values are gathered from the members' own records, and the series may have further members that aren't given here. A pair of members is compared in the methods that have both. The methods disagree on it if two put it in opposite orders, each by more than any stated margin, and it's otherwise too close to tell if one is within that margin. Signs are counted likewise. A percentage is null where the mean size is within the margin. Agreement between methods doesn't show that they're right.", "quantities": [{"quantity": "the energy to take up the last ligand, in eV", "methods_and_checks": ["A model of a step in thermal atomic layer etching. Materials and reagents are varied systematically, so this pair needn't be a known or workable etch. Each value is the energy of its equation's right side less the left, so a large positive one is a very unfavourable step. What isn't in square brackets is a gas. Each gas is the one written molecule, though some would condense or form dimers, as those of Al and Ga do strongly. Plane-wave PAW DFT, with no zero-point terms. Learned potentials proposed the structures, r²SCAN+rVV10 converged them, and any other method is a single point on those. RPBE has no dispersion term, so can put a state that dispersion binds, as it does a large adsorbed molecule, far too high. This sort of step hasn't been checked against measurements on surfaces. With two or more ligands on the atom, one search alone can miss a far lower form. "], "members": [{"member": "1", "note": "[surface] + N₂H₄ → [Ni with 1 N₂H₄]. With 1 N₂H₄, 1 of the surface's own Cl has gone to a new site, and that state's energy includes this, on which the methods can differ much.", "r²SCAN+rVV10": -1.5, "HSE06-D3(BJ)": -1.34, "rev-vdW-DF2": -1.33, "RPBE": -0.5}, {"member": "2", "note": "[Ni with 1 N₂H₄] + N₂H₄ → [Ni with 2 N₂H₄]. With 1 N₂H₄, 1 of the surface's own Cl has gone to a new site, and that state's energy includes this, on which the methods can differ much. With 2 N₂H₄, 1 of the surface's own Cl has gone to a new site, and that state's energy includes this, on which the methods can differ much.", "r²SCAN+rVV10": -1.7, "HSE06-D3(BJ)": -1.57, "rev-vdW-DF2": -1.52}]}, {"quantity": "the energy for the atom to leave with its ligands, in eV", "methods_and_checks": ["A model of a step in thermal atomic layer etching. Materials and reagents are varied systematically, so this pair needn't be a known or workable etch. Each value is the energy of its equation's right side less the left, so a large positive one is a very unfavourable step. What isn't in square brackets is a gas. Each gas is the one written molecule, though some would condense or form dimers, as those of Al and Ga do strongly. Plane-wave PAW DFT, with no zero-point terms. Learned potentials proposed the structures, r²SCAN+rVV10 converged them, and any other method is a single point on those. RPBE has no dispersion term, so can put a state that dispersion binds, as it does a large adsorbed molecule, far too high. This sort of step hasn't been checked against measurements on surfaces. With two or more ligands on the atom, one search alone can miss a far lower form. "], "members": [{"member": "1", "note": "[Ni with 1 N₂H₄] → [vacancy] + NiCl₂(N₂H₄). With 1 N₂H₄, 1 of the surface's own Cl has gone to a new site, and that state's energy includes this, on which the methods can differ much.", "r²SCAN+rVV10": 3.5, "HSE06-D3(BJ)": 3.34, "rev-vdW-DF2": 2.92}, {"member": "2", "note": "[Ni with 2 N₂H₄] → [vacancy] + NiCl₂(N₂H₄)₂. With 2 N₂H₄, 1 of the surface's own Cl has gone to a new site, and that state's energy includes this, on which the methods can differ much. In r²SCAN+rVV10 another spin of NiCl₂(N₂H₄)₂ lies within 0.3 eV, which the other methods didn't calculate and may prefer. The Ni ion's spin changes, on which methods differ much.", "r²SCAN+rVV10": 3.72, "HSE06-D3(BJ)": 3.73, "rev-vdW-DF2": 2.6, "RPBE": 0.73, "ωB97M-V": 4.0}]}, {"quantity": "the energy of the whole removal from this site, in eV", "methods_and_checks": ["A model of a step in thermal atomic layer etching. Materials and reagents are varied systematically, so this pair needn't be a known or workable etch. Each value is the energy of its equation's right side less the left, so a large positive one is a very unfavourable step. What isn't in square brackets is a gas. Each gas is the one written molecule, though some would condense or form dimers, as those of Al and Ga do strongly. Plane-wave PAW DFT, with no zero-point terms. Learned potentials proposed the structures, r²SCAN+rVV10 converged them, and any other method is a single point on those. RPBE has no dispersion term, so can put a state that dispersion binds, as it does a large adsorbed molecule, far too high. This sort of step hasn't been checked against measurements on surfaces. With two or more ligands on the atom, one search alone can miss a far lower form. "], "members": [{"member": "1", "note": "[surface] + N₂H₄ → [vacancy] + NiCl₂(N₂H₄).", "r²SCAN+rVV10": 2.01, "HSE06-D3(BJ)": 2.0, "rev-vdW-DF2": 1.59, "RPBE": 0.51, "ωB97M-V": 2.16}, {"member": "2", "note": "[surface] + 2 N₂H₄ → [vacancy] + NiCl₂(N₂H₄)₂. In r²SCAN+rVV10 another spin of NiCl₂(N₂H₄)₂ lies within 0.3 eV, which the other methods didn't calculate and may prefer. The Ni ion's spin changes, on which methods differ much.", "r²SCAN+rVV10": 0.52, "HSE06-D3(BJ)": 0.83, "rev-vdW-DF2": -0.24, "RPBE": -0.68, "ωB97M-V": 0.94}], "agreement": {"margin": 0.03, "all methods but RPBE": {"on_each_member's_sign": {"agree": 1, "disagree": 1}, "on_each_pair's_order": {"agree": 1, "disagree": 0}}, "all methods": {"on_each_member's_sign": {"agree": 1, "disagree": 1}, "on_each_pair's_order": {"agree": 1, "disagree": 0}}, "HSE06-D3(BJ) against r²SCAN+rVV10": {"on_each_member's_sign": {"agree": 2, "disagree": 0}, "on_each_pair's_order": {"agree": 1, "disagree": 0}, "mean_difference": 0.15, "mean_absolute_difference_as_percent_of_the_mean_size": 12.6, "mean_absolute_difference_in_changes_between_members_as_percent_of_their_mean_size": 21.5}, "rev-vdW-DF2 against r²SCAN+rVV10": {"on_each_member's_sign": {"agree": 1, "disagree": 1}, "on_each_pair's_order": {"agree": 1, "disagree": 0}, "mean_difference": -0.59, "mean_absolute_difference_as_percent_of_the_mean_size": 46.6, "mean_absolute_difference_in_changes_between_members_as_percent_of_their_mean_size": 22.8}, "ωB97M-V against r²SCAN+rVV10": {"on_each_member's_sign": {"agree": 2, "disagree": 0}, "on_each_pair's_order": {"agree": 1, "disagree": 0}, "mean_difference": 0.285, "mean_absolute_difference_as_percent_of_the_mean_size": 22.5, "mean_absolute_difference_in_changes_between_members_as_percent_of_their_mean_size": 18.1}, "RPBE against r²SCAN+rVV10": {"on_each_member's_sign": {"agree": 1, "disagree": 1}, "on_each_pair's_order": {"agree": 1, "disagree": 0}, "mean_difference": -1.35, "mean_absolute_difference_as_percent_of_the_mean_size": 106.7, "mean_absolute_difference_in_changes_between_members_as_percent_of_their_mean_size": 20.1}}}, {"quantity": "the energy of the whole removal from the bulk crystal, in eV", "methods_and_checks": ["A model of a step in thermal atomic layer etching. Materials and reagents are varied systematically, so this pair needn't be a known or workable etch. Each value is the energy of its equation's right side less the left, so a large positive one is a very unfavourable step. What isn't in square brackets is a gas. Each gas is the one written molecule, though some would condense or form dimers, as those of Al and Ga do strongly. Plane-wave PAW DFT, with no zero-point terms. Learned potentials proposed the structures, r²SCAN+rVV10 converged them, and any other method is a single point on those. RPBE has no dispersion term, so can put a state that dispersion binds, as it does a large adsorbed molecule, far too high. This sort of step hasn't been checked against measurements on surfaces. With two or more ligands on the atom, one search alone can miss a far lower form. "], "members": [{"member": "1", "note": "[Ni's share of the crystal] + N₂H₄ → NiCl₂(N₂H₄).", "r²SCAN+rVV10": 1.2, "HSE06-D3(BJ)": 1.26, "rev-vdW-DF2": 0.87, "RPBE": 0.01, "ωB97M-V": 1.32}, {"member": "2", "note": "[Ni's share of the crystal] + 2 N₂H₄ → NiCl₂(N₂H₄)₂. In r²SCAN+rVV10 another spin of NiCl₂(N₂H₄)₂ lies within 0.3 eV, which the other methods didn't calculate and may prefer. The Ni ion's spin changes, on which methods differ much.", "r²SCAN+rVV10": -0.29, "HSE06-D3(BJ)": 0.08, "rev-vdW-DF2": -0.96, "RPBE": -1.18, "ωB97M-V": 0.09}], "agreement": {"margin": 0.03, "all methods but RPBE": {"on_each_member's_sign": {"agree": 1, "disagree": 1}, "on_each_pair's_order": {"agree": 1, "disagree": 0}}, "all methods": {"on_each_member's_sign": {"agree": 0, "disagree": 1, "too_close_to_tell": 1}, "on_each_pair's_order": {"agree": 1, "disagree": 0}}, "HSE06-D3(BJ) against r²SCAN+rVV10": {"on_each_member's_sign": {"agree": 1, "disagree": 1}, "on_each_pair's_order": {"agree": 1, "disagree": 0}, "mean_difference": 0.215, "mean_absolute_difference_as_percent_of_the_mean_size": 28.9, "mean_absolute_difference_in_changes_between_members_as_percent_of_their_mean_size": 20.8}, "rev-vdW-DF2 against r²SCAN+rVV10": {"on_each_member's_sign": {"agree": 2, "disagree": 0}, "on_each_pair's_order": {"agree": 1, "disagree": 0}, "mean_difference": -0.5, "mean_absolute_difference_as_percent_of_the_mean_size": 67.1, "mean_absolute_difference_in_changes_between_members_as_percent_of_their_mean_size": 22.8}, "ωB97M-V against r²SCAN+rVV10": {"on_each_member's_sign": {"agree": 1, "disagree": 1}, "on_each_pair's_order": {"agree": 1, "disagree": 0}, "mean_difference": 0.25, "mean_absolute_difference_as_percent_of_the_mean_size": 33.6, "mean_absolute_difference_in_changes_between_members_as_percent_of_their_mean_size": 17.4}, "RPBE against r²SCAN+rVV10": {"on_each_member's_sign": {"agree": 1, "disagree": 0, "too_close_to_tell": 1}, "on_each_pair's_order": {"agree": 1, "disagree": 0}, "mean_difference": -1.04, "mean_absolute_difference_as_percent_of_the_mean_size": 139.6, "mean_absolute_difference_in_changes_between_members_as_percent_of_their_mean_size": 20.1}}}]}